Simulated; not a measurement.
{"series": "The size of Re on a site of Si in crystals with a gap, at the charge -1", "what_changes": "the host", "about": "These values are gathered from the members' own records, and the series may have further members that aren't given here. A pair of members is compared in the methods that have both. The methods disagree on it if two put it in opposite orders, each by more than any stated margin, and it's otherwise too close to tell if one is within that margin. Signs are counted likewise. A percentage is null where the mean size is within the margin. Agreement between methods doesn't show that they're right.", "quantities": [{"quantity": "the relaxation volume with the Fermi level tied to the valence band's edge, in Å³", "methods_and_checks": ["Plane-wave PAW DFT, from supercells' stresses, with each method on its own lattice. Against measurements, and as a share of their mean size, HSE06 missed the volumes of 12 dopants in Si, Ge, GaAs and diamond by 20% on average, the pressure shifts of 16 levels in Si, Ge, GaAs and InP by 19%, and the traceless dipoles of 6 defects in Si and diamond by 26%, with every clear sign right. Most of those levels' shifts are largely the band's own. No other host was checked, and so no oxide or nitride."], "members": [{"member": "4H-SiC", "HSE06": 7.4, "DD-r²SCAN": 7.6, "r²SCAN": 7.3}, {"member": "SiGe ordered as zinc blende", "HSE06": 2.9, "DD-r²SCAN": 2.9, "r²SCAN": 2.6}, {"member": "silicon", "HSE06": 0.7, "DD-r²SCAN": 0.6, "r²SCAN": 0.3}, {"member": "β-Si3N4", "HSE06": 8.4, "DD-r²SCAN": 8.6, "r²SCAN": 8.7}], "agreement": {"margin": 0.7, "all methods": {"on_each_member's_sign": {"agree": 3, "disagree": 0, "too_close_to_tell": 1}, "on_each_pair's_order": {"agree": 6, "disagree": 0}}, "DD-r²SCAN against HSE06": {"on_each_member's_sign": {"agree": 3, "disagree": 0, "too_close_to_tell": 1}, "on_each_pair's_order": {"agree": 6, "disagree": 0}, "mean_difference": 0.075, "mean_absolute_difference_as_percent_of_the_mean_size": 2.6, "mean_absolute_difference_in_changes_between_members_as_percent_of_their_mean_size": 4.0}, "r²SCAN against HSE06": {"on_each_member's_sign": {"agree": 3, "disagree": 0, "too_close_to_tell": 1}, "on_each_pair's_order": {"agree": 6, "disagree": 0}, "mean_difference": -0.125, "mean_absolute_difference_as_percent_of_the_mean_size": 5.7, "mean_absolute_difference_in_changes_between_members_as_percent_of_their_mean_size": 8.3}}}]}